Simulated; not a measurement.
{"material": "P-3m1 SrZn₂P₂(0001) on Fm-3m Mg₂Si(111)", "family": "junctions of semiconductors and insulators", "design": {"substrate": "Mg2Si", "film": "SrZn2P2", "fit": 1}, "method": "One abrupt interface between two stoichiometric slabs in vacuum, at 0 K, with the film strained to the substrate. Indices are on the axes of each space group's standard setting. Each crystal was relaxed beforehand in r²SCAN+rVV10 in VASP. The learned potential PET-MAD ranked its faces and endings, and with D3 chose the arrangement, and but for magnetic metals and some other magnets set the film's thinning and inner displacements and each slab's far face, which DFT holds as they are. r²SCAN+rVV10 in our DFT code (PAW, 480 eV, dipole correction) relaxed up to 6 Å on each side of the interface, and the same atoms of each slab alone, for up to three pairs of endings. The values are those of the pair with the highest work of separation less the cost of its two cuts, which is the potential's less what the bare slabs gain in DFT. Band edges are those of the unstrained bulk crystals in HSE06, plus any spin–orbit shift from r²SCAN in VASP, lined up by the atoms' potentials in each slab's middle, and followed to the interface along any field there.", "check_against_measurements": {"summary": "The valence offsets were compared with published measurements on 103 pairs, whatever face was measured, and the conduction offsets on 40, many of them derived from measured gaps. They were 0.91 and 0.93 eV off (root mean square). Half of the valence offsets were within 0.38 eV, but 19 missed by over 1 eV, and the worst by 3.9 eV. Sorted afterwards, those with a face that is said to be made neutral by a partly filled plane, or with a warning of a field, did no better than predicting no change, and those with a gap of over 6 eV were about 1.2 eV off. The work and the dipole are unchecked. About a fifth of the library was added after this comparison: most of its magnets, ordered alloys and semimetals, every crystal of over 24 atoms, and those with Pr, Nd or a noble gas.", "properties": {"valence offset": {"bar": "missed, with a mean error in a change of 0.92 eV, against a bar of 0.35 and 1.76 for predicting no change", "least_change_taken_as_resolved": "0.95 eV"}, "conduction offset": {"bar": "missed, with a mean error in a change of 0.70 eV, against a bar of 0.35 and 1.42 for predicting no change", "least_change_taken_as_resolved": "0.95 eV"}}}, "known_limit": "Our DFT code often warns that a k-mesh, which is shifted off Γ, lacks the crystal's symmetry. For 107 bulk crystals with that warning, the HSE06 gaps were within 0.1 eV of VASP's. Its effect on the slabs is untested.", "warnings": ["Nothing tests how far the two crystals would react in time, or whether this interface could be grown. Other faces, endings or oxygen contents can give very different values."], "substrate": {"formula": "Mg2Si", "space_group": "Fm-3m", "lattice_lengths_A": [6.322, 6.322, 6.322], "face": "(111)", "cells_in_the_ending": 1, "outer_planes_before_relaxing": "Mg, Si at 0.9 Å, Mg at 1.8 Å", "on_the_relaxed_bare_face": "each element's outermost atom lies at a depth of 0.0 Å for Mg and 0.7 Å for Si", "hse06_gap_eV": 0.54, "r2scan_rvv10_gap_without_spin_orbit_coupling_eV": 0.4, "spin_orbit_coupling_included": false, "bare_ionisation_energy_eV": 3.44, "bare_electron_affinity_eV": 2.9}, "film": {"formula": "SrZn2P2", "space_group": "P-3m1", "lattice_lengths_A": [4.068, 4.068, 7.079], "face": "(0001)", "cells_in_the_ending": 1, "outer_planes_before_relaxing": "Zn, P at 0.7 Å, Sr at 2.6 Å", "on_the_relaxed_bare_face": "each element's outermost atom lies at a depth of 0.0 Å for Zn, 0.4 Å for P and 2.5 Å for Sr", "note": "The lattice lengths are the unstrained crystal's, and the bare levels the strained film's.", "hse06_gap_eV": 1.45, "r2scan_rvv10_gap_without_spin_orbit_coupling_eV": 1.05, "spin_orbit_coupling_included": true, "bare_ionisation_energy_eV": 4.77, "bare_electron_affinity_eV": 3.32}, "fit": "4 cells of SrZn₂P₂(0001) on 3 of Mg₂Si(111), with [2-1-10] along [1-21], in 51.9 Å² and 143 atoms; the film is strained by −4.8% and −4.8% in the plane and +2.8% along its normal", "values": {"valence_offset_eV": -0.3, "conduction_offset_eV": 0.61, "work_of_separation_J_per_m2": 0.99, "shortest_distance_across_A": 2.64, "interface_dipole_eV": 1.03, "alignment": "straddling (type I), with the lower conduction edge in Mg₂Si and the higher valence edge in Mg₂Si"}, "standard_errors": {}, "definitions": {"valence_offset_eV": "The film's valence edge less the substrate's.", "conduction_offset_eV": "The film's conduction edge less the substrate's.", "work_of_separation_J_per_m2": "The energy to part the interface into two relaxed slabs, with the film still strained.", "shortest_distance_across_A": "The shortest distance between an atom of the substrate and one of the film.", "interface_dipole_eV": "How far joining raises the film's levels against the substrate's, from where a common vacuum level puts them."}, "search": ["the learned potential PET-MAD, with D3's dispersion, relaxed 32 placings, and has a work of separation of 1.19 J/m² for this one", "Mg₂Si ends, before relaxing and in one cell of its face, in Mg, Si at 0.9 Å, Mg at 1.8 Å", "SrZn₂P₂ ends, before relaxing and in one cell of its face, in Zn, P at 0.7 Å, Sr at 2.6 Å"], "other_endings": [], "bonding": "shortest distance across 2.64 Å (Zn–Mg, the film's atom first); contacts within 1.17 times their covalent radii and 0.7 Å of both atoms' shortest: Zn–Mg 5.8 per nm² at 2.64 Å, P–Mg 5.8 per nm² at 2.64 Å, Zn–Si 5.8 per nm² at 2.65 Å", "structure": {"cell_A": [[0.0, 7.743, 0.0], [-6.705, -3.871, 0.0], [0.0, 0.0, 67.2]], "symbols": "Mg Si Mg Mg Si Mg Mg Si Mg Mg Si Mg Mg Si Mg Mg Si Mg Mg Si Mg Mg Si Mg Mg Si Mg Mg Si Mg Mg Si Mg Mg Si Mg Mg Si Mg Mg Si Mg Mg Si Mg Mg Si Mg Mg Si Mg Mg Si Mg Mg Si Mg Mg Si Mg Mg Si Mg Zn P Sr P Zn Zn P Sr P Zn Zn P Sr P Zn Zn P Sr P Zn Zn P Sr P Zn Zn P Sr P Zn Zn P Sr P Zn Zn P Sr P Zn Zn P Sr P Zn Zn P Sr P Zn Zn P Sr P Zn Zn P Sr P Zn Zn P Sr P Zn Zn P Sr P Zn Zn P Sr P Zn Zn P Sr P Zn", "substrate_atoms": 63, "positions_from_the_learned_potential_A": [[-4.47, 2.58, 7.41], [-4.47, 0.0, 8.09], [-2.23, 1.29, 9.08], [-4.47, 0.0, 10.86], [-2.23, 1.29, 11.79], [-4.47, 2.58, 12.69], [-2.24, 1.29, 14.51], [-4.47, 2.58, 15.43], [-4.47, -0.0, 16.34], [-4.47, 2.58, 18.16], [-4.47, -0.0, 19.08], [-2.24, 1.29, 19.99], [-4.47, -0.0, 21.81], [-2.24, 1.29, 22.73], [-4.47, 2.58, 23.64], [-2.24, 1.29, 25.46], [-4.47, 2.58, 26.39], [-4.48, -0.04, 27.29], [-4.48, 2.58, 29.06], [-4.5, -0.09, 30.02], [-2.44, 1.36, 30.87], [-6.71, -1.29, 7.41], [-6.71, -3.87, 8.09], [-4.47, -2.58, 9.08], [-6.7, 3.87, 10.86], [-4.47, -2.58, 11.79], [-0.0, 2.58, 12.69], [-4.47, -2.58, 14.51], [-6.71, -1.29, 15.43], [0.0, 0.0, 16.34], [-6.71, -1.29, 18.16], [0.0, 0.0, 19.08], [-4.47, -2.58, 19.99], [0.0, 0.0, 21.81], [-4.47, 5.16, 22.73], [-6.71, -1.29, 23.64], [-4.47, 5.16, 25.46], [-0.0, 2.58, 26.32], [-0.03, 0.03, 27.29], [-6.7, -1.29, 29.06], [-0.07, 0.07, 30.02], [-4.43, 4.95, 30.88], [-2.23, -1.29, 7.41], [-2.23, 3.87, 8.09], [-6.7, 1.29, 9.08], [-2.23, 3.87, 10.86], [-6.7, 1.29, 11.79], [-2.24, 6.45, 12.69], [-0.0, 5.16, 14.51], [-2.24, 6.45, 15.43], [-2.24, 3.87, 16.34], [-2.24, 6.45, 18.16], [-2.24, 3.87, 19.08], [-0.0, 5.16, 19.99], [-2.24, 3.87, 21.81], [0.0, 5.16, 22.73], [-2.24, 6.45, 23.64], [0.0, 5.16, 25.46], [-2.24, -1.29, 26.36], [-2.19, 3.88, 27.29], [-2.24, 6.45, 29.1], [-2.14, 3.89, 30.02], [-6.55, 1.43, 30.88], [-3.35, 0.64, 59.79], [-4.47, 2.58, 59.38], [-5.59, 0.64, 57.26], [-3.35, 0.64, 55.27], [-4.47, 2.58, 54.55], [-3.36, 0.64, 52.73], [-4.47, 2.58, 52.01], [-5.59, 0.64, 50.0], [-3.35, 0.64, 48.0], [-4.47, 2.58, 47.27], [-3.36, 0.64, 45.46], [-4.47, 2.58, 44.73], [-5.59, 0.64, 42.73], [-3.35, 0.64, 40.73], [-4.47, 2.58, 40.0], [-3.36, 0.64, 38.18], [-4.47, 2.58, 37.45], [-5.52, 0.58, 35.49], [-3.06, 0.76, 33.38], [-4.48, 2.58, 33.04], [-3.35, 4.51, 59.79], [-4.47, -1.3, 59.38], [-5.59, 4.51, 57.26], [-3.35, 4.51, 55.27], [-4.47, -1.29, 54.55], [-3.36, 4.51, 52.73], [-4.47, -1.29, 52.01], [-5.59, 4.51, 50.0], [-3.35, 4.51, 48.0], [-4.47, -1.29, 47.27], [-3.36, 4.51, 45.46], [-4.47, -1.29, 44.73], [-5.59, 4.51, 42.73], [-3.35, 4.51, 40.73], [-4.47, -1.29, 40.0], [-3.36, 4.51, 38.18], [-4.47, -1.31, 37.46], [-5.68, -3.25, 35.49], [-3.62, 4.71, 33.38], [-4.58, -0.79, 32.59], [-0.0, 2.58, 59.79], [-1.12, 4.51, 59.38], [-2.24, 2.58, 57.26], [-0.0, 2.58, 55.27], [-1.12, 4.51, 54.55], [-0.0, 2.58, 52.73], [-1.12, 4.52, 52.01], [-2.24, 2.58, 50.0], [-0.0, 2.58, 48.0], [-1.12, 4.51, 47.27], [-0.0, 2.58, 45.46], [-1.12, 4.52, 44.73], [-2.24, 2.58, 42.73], [-0.0, 2.58, 40.73], [-1.12, 4.51, 40.0], [-0.0, 2.58, 38.18], [-1.11, 4.53, 37.46], [-2.22, 2.67, 35.48], [-0.01, 2.58, 33.43], [-1.51, 4.17, 32.58], [-0.0, 6.45, 59.79], [-1.12, 0.64, 59.38], [-2.24, 6.45, 57.26], [-0.0, 6.45, 55.27], [-1.12, 0.64, 54.55], [-0.0, 6.45, 52.73], [-1.12, 0.64, 52.01], [-2.24, 6.45, 50.0], [-0.0, 6.45, 48.0], [-1.12, 0.64, 47.27], [-0.0, 6.45, 45.46], [-1.12, 0.64, 44.73], [-2.24, 6.45, 42.73], [-0.0, 6.45, 40.73], [-1.12, 0.64, 40.0], [-0.0, 6.45, 38.18], [-1.14, 0.65, 37.46], [-2.24, -1.29, 35.41], [-0.05, 6.13, 33.38], [-0.63, 0.48, 32.59]], "relaxed_positions_A": [[-4.47, 2.58, 7.41], [-4.47, 0.0, 8.09], [-2.23, 1.29, 9.08], [-4.47, 0.0, 10.86], [-2.23, 1.29, 11.79], [-4.47, 2.58, 12.69], [-2.24, 1.29, 14.51], [-4.47, 2.58, 15.43], [-4.47, 0.0, 16.34], [-4.47, 2.58, 18.16], [-4.47, 0.0, 19.08], [-2.24, 1.29, 19.99], [-4.47, 0.0, 21.81], [-2.24, 1.29, 22.73], [-4.47, 2.58, 23.64], [-2.24, 1.29, 25.46], [-4.47, 2.58, 26.42], [-4.48, -0.04, 27.29], [-4.47, 2.58, 29.09], [-4.51, -0.1, 30.04], [-2.43, 1.35, 30.9], [-6.71, -1.29, 7.41], [-6.71, -3.87, 8.09], [-4.47, -2.58, 9.08], [-6.7, 3.87, 10.86], [-4.47, -2.58, 11.79], [0.0, 2.58, 12.69], [-4.47, -2.58, 14.51], [-6.71, -1.29, 15.43], [0.0, 0.0, 16.34], [-6.71, -1.29, 18.16], [0.0, 0.0, 19.08], [-4.47, -2.58, 19.99], [0.0, 0.0, 21.81], [-4.47, 5.16, 22.73], [-6.71, -1.29, 23.64], [-4.47, 5.16, 25.46], [-0.0, 2.58, 26.33], [-0.03, 0.03, 27.29], [-6.71, -1.29, 29.07], [-0.07, 0.08, 30.04], [-4.43, 4.96, 30.9], [-2.23, -1.29, 7.41], [-2.23, 3.87, 8.09], [-6.7, 1.29, 9.08], [-2.23, 3.87, 10.86], [-6.7, 1.29, 11.79], [-2.24, 6.45, 12.69], [0.0, 5.16, 14.51], [-2.24, 6.45, 15.43], [-2.24, 3.87, 16.34], [-2.24, 6.45, 18.16], [-2.24, 3.87, 19.08], [0.0, 5.16, 19.99], [-2.24, 3.87, 21.81], [0.0, 5.16, 22.73], [-2.24, 6.45, 23.64], [0.0, 5.16, 25.46], [-2.24, -1.29, 26.37], [-2.19, 3.88, 27.29], [-2.24, 6.45, 29.12], [-2.14, 3.89, 30.04], [-6.56, 1.42, 30.9], [-3.35, 0.64, 59.81], [-4.47, 2.58, 59.4], [-5.59, 0.64, 57.28], [-3.35, 0.64, 55.3], [-4.47, 2.58, 54.57], [-3.36, 0.64, 52.76], [-4.47, 2.58, 52.03], [-5.59, 0.64, 50.03], [-3.35, 0.64, 48.03], [-4.47, 2.58, 47.3], [-3.36, 0.64, 45.48], [-4.47, 2.58, 44.76], [-5.59, 0.64, 42.75], [-3.35, 0.64, 40.75], [-4.47, 2.58, 40.03], [-3.36, 0.64, 38.21], [-4.47, 2.58, 37.48], [-5.52, 0.58, 35.51], [-3.06, 0.77, 33.4], [-4.47, 2.58, 33.06], [-3.35, 4.51, 59.81], [-4.47, -1.3, 59.4], [-5.59, 4.51, 57.28], [-3.35, 4.51, 55.3], [-4.47, -1.29, 54.57], [-3.36, 4.51, 52.76], [-4.47, -1.29, 52.03], [-5.59, 4.51, 50.03], [-3.35, 4.52, 48.03], [-4.47, -1.29, 47.3], [-3.36, 4.51, 45.48], [-4.47, -1.29, 44.76], [-5.59, 4.51, 42.75], [-3.35, 4.52, 40.75], [-4.47, -1.29, 40.03], [-3.36, 4.51, 38.21], [-4.47, -1.31, 37.49], [-5.68, -3.25, 35.51], [-3.61, 4.7, 33.4], [-4.59, -0.77, 32.6], [-0.0, 2.58, 59.81], [-1.12, 4.51, 59.4], [-2.24, 2.58, 57.28], [-0.0, 2.58, 55.3], [-1.12, 4.52, 54.57], [-0.0, 2.58, 52.76], [-1.12, 4.52, 52.03], [-2.24, 2.58, 50.03], [-0.0, 2.58, 48.03], [-1.12, 4.52, 47.3], [-0.0, 2.58, 45.48], [-1.12, 4.52, 44.76], [-2.24, 2.58, 42.75], [-0.0, 2.58, 40.75], [-1.12, 4.52, 40.03], [-0.0, 2.58, 38.21], [-1.11, 4.53, 37.49], [-2.21, 2.67, 35.51], [-0.0, 2.58, 33.45], [-1.52, 4.16, 32.6], [-0.0, 6.45, 59.81], [-1.12, 0.64, 59.4], [-2.24, 6.45, 57.28], [-0.0, 6.45, 55.3], [-1.12, 0.64, 54.57], [-0.0, 6.45, 52.76], [-1.12, 0.64, 52.03], [-2.24, 6.45, 50.03], [-0.0, 6.45, 48.03], [-1.12, 0.64, 47.3], [-0.0, 6.45, 45.48], [-1.12, 0.64, 44.76], [-2.24, 6.45, 42.75], [-0.0, 6.45, 40.75], [-1.12, 0.64, 40.03], [-0.0, 6.45, 38.21], [-1.14, 0.65, 37.49], [-2.24, -1.29, 35.41], [-0.04, 6.13, 33.4], [-0.61, 0.48, 32.6]], "largest_force_eV_per_A": 0.029}, "run_times": ["structure search with the learned potential PET-MAD and D3 (143 atoms): 167 s on 16 vCPUs (AMD EPYC).", "r²SCAN+rVV10 potentials and edges of a bulk crystal in our DFT code, 2 runs (3 to 5 atoms): 5 s each on 16 vCPUs (AMD EPYC).", "HSE06 band edges of a bulk crystal in our DFT code, 2 runs (3 to 5 atoms): 7 to 10 s each on 16 vCPUs (AMD EPYC, Intel Xeon).", "r²SCAN+rVV10 relaxation of a slab in our DFT code, 3 runs (63 to 143 atoms): 99 to 595 s each on 16 vCPUs (AMD EPYC).", "r²SCAN+rVV10 single point of a slab in our DFT code, 3 runs (63 to 143 atoms): 44 to 333 s each on 16 vCPUs (AMD EPYC)."]}